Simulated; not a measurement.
{"reaction": "Rh(EtCp)(CO) + Cl2 → Rh(EtCp)Cl2(CO)", "what": "Oxidative addition in the gas: the metal inserts into the Cl–Cl bond of Cl2.", "abbreviations": {"EtCp": "ethylcyclopentadienyl, C7H9"}, "about": "One reaction of two uncharged molecules in the gas. The first is a precursor for atomic layer or chemical vapour deposition, a fragment of one or the product of its earlier exchanges, and the other a co-reactant, etchant, by-product or radical that it may meet. Such reactions run where doses overlap, and are only analogues of those on a surface. The reaction was listed by rule, so the same pair may react faster in another way, and its molecules may never have been made. Each is taken as a monomer, though some, such as BH3 and many of Al's, dimerise. Formulas show which atoms are joined, and no multiple bonds.", "method": {"program": "PySCF 2.15.1, in Gaussian basis sets with density fitting. Elements beyond Kr have scalar-relativistic core potentials, and lighter ones no relativity.", "search": "The learned potential OrbMol-v2 searched each molecule's shapes, conformers and spins. It sought the path from random guesses with the bonds half made, and by drawing the free molecules together, and followed each saddle down on both sides. Isomers of one complex are taken to interconvert freely.", "structures": "The lowest few forms of each molecule and the lowest path's saddles were relaxed in ωB97X-D3(BJ), in def2-TZVP with def2-SVP on C and H. So were that path's intermediates, and the reactants' complex and the deepest one where the potential binds them by over 34 kJ/mol, in one whole spin. That functional also gave the harmonic vibrations (by finite differences), the dipoles, the Mayer bond orders and the Hirshfeld charges, whose free atoms are spherical, spin-restricted Hartree–Fock ones.", "energies": "Single points on those structures in def2-TZVPD, with no counterpoise correction. ωB97M-V is the main method, and each molecule has the spin that is lowest in it. Open shells are unrestricted, and so is a singlet saddle, pair's complex or molecule with a partly filled d shell, where ωB97X-D3(BJ) finds that lower. Those states were tested for stability only in that functional, from which the others start. The d⁰ molecules of Cr, Ru and Os were tested too, unless a doubt says otherwise, but are taken as open shells only where all four functionals prefer that by 8 kJ/mol or more, since exact exchange favours it. Other singlet molecules are restricted and untested. r²SCAN has no exact exchange, and usually puts barriers too low. Spin–orbit coupling is left out, but for the levels of free O, OH and halogen atoms, which are from separate first-order PBE0 runs in our DFT code.", "thermal_terms": "Ideal gases at 1 bar, of rigid rotors with unscaled harmonic vibrations, each in one conformer. The entropy of modes under about 100 cm⁻¹ is damped by Grimme's formula. All the methods share these terms."}, "known_errors": ["Against measurements on small molecules, ωB97M-V missed three of our five marks. Its reaction enthalpies are off by 7 kJ/mol on average (8%) in 27 cases with no transition metal, which passed, and by 20 (24%) in 14 with one, which missed. Its 16 rates of abstraction are off threefold on average, which passed. Its 12 other rates are off twentyfold, and their changes between like cases by 106%, which missed. The worst are its only two of transition metals: Ti(NMe2)4 with NH3 is ten million times too slow, for no known reason, and Fe(CO)4 with H2, which changes spin, 20,000 times too fast. Its 20 activation energies are off by 7 kJ/mol (42%), which missed. In that order CCSD(T), which lacks that Ti case, is off by 6%, 16%, elevenfold, eightfold and 21%. Four more cases have no calculated rate. Nearly all the rates are of silanes and germanes, and none is of Mo, W, Ru, Rh or Ir, nor of an exchange between centres, a silylation, an addition to an oxo or a transfer of O.", "In 47 random cases with a rate, most of them small, a separate search from other random starts gave one over ten times higher in 1 (2%), by 300,000 times, and over ten times lower in 2.", "DFT refines only the potential's lowest saddle for a stage, unless that fails. "], "molecules": {"Rh(EtCp)(CO)": {"spin": "singlet", "other_spins_over_it_kJ_mol": {"triplet": {"ωB97M-V": 6.3, "PW6B95-D3(BJ)": 6.6, "PBE0-D3(BJ)": 3.0, "r²SCAN-D4": 2.0}}, "charges_e": ["Rh +0.21"], "dipole_D": 2.0, "symmetry_number": 1}, "Cl2": {"spin": "singlet", "reacting_bonds": ["Cl–Cl 1.98 Å, order 1.10"], "charges_e": ["Cl -0.00"], "dipole_D": 0.0, "symmetry_number": 2}, "Rh(EtCp)Cl2(CO)": {"spin": "singlet", "reacting_bonds": ["Rh–Cl 2.33 Å, order 0.87", "Rh–Cl 2.33 Å, order 0.88"], "charges_e": ["Rh +0.38"], "dipole_D": 7.96, "symmetry_number": 1}}, "the_parted_bond_in_the_product": "Cl–Cl 3.31 Å, order 0.00", "reaction_enthalpy_at_298_K_kJ_mol": {"ωB97M-V": -344.9, "PW6B95-D3(BJ)": -339.4, "PBE0-D3(BJ)": -343.4, "r²SCAN-D4": -364.7, "range": "25.3 kJ/mol, 7% of their mean size", "signs": "agree"}, "of_which_zero_point_kJ_mol": 10.1, "reaction_entropy_at_298_K_J_mol_K": -163.3, "ωB97M-V_reaction_free_energy_at_1_bar_kJ_mol": {"100 °C": -283.7, "200 °C": -267.0, "300 °C": -250.5, "400 °C": -234.0}, "doubts": ["A single product has to lose its energy in collisions, so at a reactor's low pressure the rate can be far lower, or the product may fall apart in another way.", "Some of these results are doubtful; see the notes after them."], "notes_on_the_results": {"doubts": ["Its highest saddle lies below the free reactants in electronic energy, where transition-state theory overstates the rate. No barrier was sought on the way into the complex before it."]}, "run_times": ["search over shapes, conformers and spins, with the learned potential OrbMol-v2, 3 runs (2 to 21 atoms): 12 to 220 s each on 4 vCPUs (AMD EPYC).", "ωB97X-D3(BJ) relaxations and vibrations, and single points in four functionals, in PySCF, 2 runs (19 to 21 atoms): 4,053 to 5,146 s each on 16 vCPUs (AMD EPYC).", "ωB97X-D3(BJ) relaxations and vibrations, and single points in four functionals, in PySCF (2 atoms): 15 s on 4 vCPUs (Intel Xeon).", "search for a reaction's path, with the learned potential OrbMol-v2 (21 atoms): 921 s on 16 vCPUs (AMD EPYC).", "ωB97X-D3(BJ) saddle search and vibrations, and single points in four functionals, in PySCF (21 atoms): 13,921 s on 16 vCPUs (AMD EPYC).", "ωB97X-D3(BJ) relaxation of a complex, in PySCF (21 atoms): 3,511 s on 16 vCPUs (AMD EPYC)."]}